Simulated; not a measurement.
{"series": "Substitutional Ta at the ⟨100⟩ edge dislocation in bcc elements", "what_changes": "the host", "about": "These values are gathered from the members' own records, and the series may have further members that aren't given here. A pair of members is compared in the methods that have both. The methods disagree on it if two put it in opposite orders, each by more than any stated margin, and it's otherwise too close to tell if one is within that margin. Signs are counted likewise. A percentage is null where the mean size is within the margin. Agreement between methods doesn't show that they're right.", "quantities": [{"quantity": "the binding energy at the best place found, in eV (positive for attraction)", "methods_and_checks": ["Plane-wave PAW DFT, on periodic arrays of dislocations 1 to 4 nm apart. PBEsol relaxed the structures, or RPBE those of Fe, Co and Ni, and the other methods are single points. This kind of calculation narrowly missed its check against measurements. r²SCAN gave 9 of 13 bindings within a factor of 1.5 (median error 18%), while H in Al, N in Fe, O in Ta and Ag in Al were 36 to 70% too weak. Differences between like cases had 13 of 16 signs right, but a median error of 53%, where 50% was allowed. That covers only the hosts Al, Fe, Ni, Cu, Ag, Ta and W."], "members": [{"member": "Mo", "PBEsol": 0.23, "r²SCAN": 0.24, "RPBE": 0.23}, {"member": "W", "PBEsol": 0.31, "r²SCAN": 0.36, "RPBE": 0.32}], "agreement": {"margin": 0.03, "all methods": {"on_each_member's_sign": {"agree": 2, "disagree": 0}, "on_each_pair's_order": {"agree": 1, "disagree": 0}}, "r²SCAN against PBEsol": {"on_each_member's_sign": {"agree": 2, "disagree": 0}, "on_each_pair's_order": {"agree": 1, "disagree": 0}, "mean_difference": 0.03, "mean_absolute_difference_as_percent_of_the_mean_size": 11.1, "mean_absolute_difference_in_changes_between_members_as_percent_of_their_mean_size": 50.0}, "RPBE against PBEsol": {"on_each_member's_sign": {"agree": 2, "disagree": 0}, "on_each_pair's_order": {"agree": 1, "disagree": 0}, "mean_difference": 0.005, "mean_absolute_difference_as_percent_of_the_mean_size": 1.9, "mean_absolute_difference_in_changes_between_members_as_percent_of_their_mean_size": 12.5}}}]}